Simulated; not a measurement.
{"formula": "YScZn4", "space_group": "P6/mmm", "property": "Bader charges", "method": {"name": "r²SCAN, with Bader's analysis of the density", "program": "our DFT code", "known_error": "In our tests on over 100 crystals, our DFT code's and VASP's mean charges of an element differed by 0.01 e in the median, and by about 0.3 e at most, in perchlorates, where our DFT code's match a calculation with all the electrons."}, "notes": ["A Bader charge is not an oxidation state: in a salt it's usually smaller, and in an alloy it also counts how the atoms share the space.", "Our own script averages the atoms' charges, and gives any maximum of the density on a bond between two like atoms of a non-metal or metalloid to those atoms.", "Electrons between the atoms, as in an electride, count as an atom's unless the density has a maximum there."], "values": {"mean_charges_e": {"Y": 1.69, "Sc": 1.51, "Zn": -0.8}, "mean_basin_volumes_Å3": {"Y": 17.0, "Sc": 11.6, "Zn": 20.7}}, "structure": {"cell": {"a": 4.341, "c": 6.82}, "sites": [["Y", "1a", 0, 0, 0], ["Sc", "1b", 0, 0, 0.5], ["Zn", "4h", "1/3", "2/3", 0.2848]], "relaxed_in": "r²SCAN", "starting_structure": "a guess, made by putting other elements into another crystal's structure, and relaxing or resizing it with learned potentials"}, "ground_state": {"method": "r²SCAN", "program": "our DFT code", "energy_above_hull_meV_per_atom": 0, "magnetic_order": "none"}, "run_times": {"this_property": ["Our DFT code, r²SCAN single point with Bader charges (6 atoms, 1,152 k-points): 15 s on 4 vCPUs (AMD EPYC)."]}}